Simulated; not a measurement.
{"material": "Pa-3 CoS₂(100) on I4/mmm Sr₂ZnN₂(001)", "family": "metals on semiconductors and insulators", "design": {"substrate": "Sr2ZnN2", "film": "CoS2", "fit": 1}, "method": "One abrupt interface between two stoichiometric slabs in vacuum, at 0 K, with the film strained to the substrate. Indices are on the axes of each space group's standard setting. Each crystal was relaxed beforehand in r²SCAN+rVV10 in VASP. The learned potential PET-MAD ranked its faces and endings, and with D3 chose the arrangement, and but for magnetic metals and some other magnets set the film's thinning and inner displacements and each slab's far face, which DFT holds as they are. r²SCAN+rVV10 in our DFT code (PAW, 480 eV, dipole correction) relaxed up to 6 Å on each side of the interface, and the same atoms of each slab alone, for up to three pairs of endings. The values are those of the pair with the highest work of separation less the cost of its two cuts, which is the potential's less what the bare slabs gain in DFT. Band edges are those of the unstrained bulk crystals in HSE06, plus any spin–orbit shift from r²SCAN in VASP, lined up by the atoms' potentials in each slab's middle, and followed to the interface along any field there.", "check_against_measurements": {"summary": "The barriers were compared with published measurements on 249 pairs, whatever face was measured and with a pair's two barriers related by its measured gap, and were 0.45 eV off for electrons and 0.53 for holes (root mean square), with the largest misses on wide gaps. Their differences between two substrates under one metal beat predicting none, though for electrons only narrowly without the gaps of over 5 eV, but those between two metals on one substrate didn't: they were 0.44 eV off against 0.38, though 70% of those measured at 0.2 eV or more had the right sign. The works were compared with those of 62 pairs, mostly from liquid drops on ceramics or glass and then raised by 28% (the median by which the solid metals' calculated surface energies exceed their liquids' measured surface tensions), and were 0.76 J/m² too high on average, most of all on nitrides, SiC and diamond, and their differences were worse than predicting none (1.04 against 0.54 J/m²). The dipole is unchecked. Where two metals' barriers were calculated to differ by 0.65 eV or more, the measured difference was typically a third of that, so a ranking of metals is the calculation's, and may not hold in real contacts. The 25 electron barriers that were calculated at 0.6 eV or less, with 1.5 eV or more for holes, were 0.5 eV too low on average. About a fifth of the library was added after this comparison: most of its magnets, ordered alloys and semimetals, every crystal of over 24 atoms, and those with Pr, Nd or a noble gas. Eleven electron barriers with those metals, seven of them Cr's, were then 0.77 eV off, or 0.43 without Cr on BN, which was 2.2 eV too low. Three more were stopped unfinished.", "properties": {"electron barrier": {"bar": "missed, with an error in a change of substrate of 0.63 eV, against a bar of 0.40 and 1.31 for predicting no change", "least_change_taken_as_resolved": "0.65 eV"}, "hole barrier": {"bar": "missed, with an error in a change of substrate of 0.80 eV, against a bar of 0.40 and 1.71 for predicting no change", "least_change_taken_as_resolved": "0.8 eV"}}, "failed": {"a barrier's change between two metals on one substrate": "an error of 0.44 eV, against a bar of 0.40 and 0.38 for predicting no change", "work of separation": "an error in a change of 1.04 J/m², against a bar of 0.45 and 0.54 for predicting no change"}}, "known_limit": "Against measurements of liquid metals on crystals with a gap, this method's works of separation did worse than predicting no change. They are those of ideal, clean faces, and can be many times the measured ones, above all on diamond, SiC and nitrides. Our DFT code often warns that a k-mesh, which is shifted off Γ, lacks the crystal's symmetry. For 107 bulk crystals with that warning, the HSE06 gaps were within 0.1 eV of VASP's. Its effect on the slabs is untested.", "warnings": ["r²SCAN often makes a magnetic metal's moments too large, as it may CoS₂'s.", "Nothing tests how far the two crystals would react in time, or whether this interface could be grown. Other faces, endings or oxygen contents can give very different values."], "caution": "Some of these results are doubtful; see the notes after them.", "substrate": {"formula": "Sr2ZnN2", "space_group": "I4/mmm", "lattice_lengths_A": [3.841, 3.841, 12.784], "face": "(001)", "cells_in_the_ending": 1, "outer_planes_before_relaxing": "SrN, Zn at 2.0 Å", "on_the_relaxed_bare_face": "each element's outermost atom lies at a depth of 0.0 Å for Sr, 0.2 Å for N and 2.1 Å for Zn", "hse06_gap_eV": 1.62, "r2scan_rvv10_gap_without_spin_orbit_coupling_eV": 1.08, "spin_orbit_coupling_included": true, "bare_ionisation_energy_eV": 2.22, "bare_electron_affinity_eV": 0.6}, "film": {"formula": "CoS2", "space_group": "Pa-3", "lattice_lengths_A": [5.504, 5.504, 5.504], "face": "(100)", "cells_in_the_ending": 1, "outer_planes_before_relaxing": "S₂, Co₂ at 0.6 Å, S₂ at 1.2 Å, S₂ at 2.8 Å", "on_the_relaxed_bare_face": "each element's outermost atom lies at a depth of 0.0 Å for S and 0.7 Å for Co", "note": "The lattice lengths are the unstrained crystal's, and the bare levels the strained film's.", "bare_work_function_eV": 4.68}, "fit": "1 cell of CoS₂(100) on 2 of Sr₂ZnN₂(001), with [001] along [1-10], in 29.5 Å² and 70 atoms; the film is strained by −1.3% and −1.3% in the plane and +1.4% along its normal", "values": {"electron_barrier_eV": 1.28, "hole_barrier_eV": 0.35, "work_of_separation_J_per_m2": 0.77, "shortest_distance_across_A": 3.09, "interface_dipole_eV": 2.81}, "standard_errors": {"electron_barrier_eV": 0.2, "hole_barrier_eV": 0.2, "interface_dipole_eV": 0.2}, "definitions": {"electron_barrier_eV": "The substrate's conduction edge less the Fermi level.", "hole_barrier_eV": "The Fermi level less the substrate's valence edge.", "work_of_separation_J_per_m2": "The energy to part the interface into two relaxed slabs, with the film still strained.", "shortest_distance_across_A": "The shortest distance between an atom of the substrate and one of the film.", "interface_dipole_eV": "How far joining raises the film's levels against the substrate's, from where a common vacuum level puts them.", "standard_errors": "Rough allowances for tied endings, a field in a slab, charge in r²SCAN's bands or a semimetal's gap on the k-mesh. They aren't statistical, and leave out the method's own error."}, "search": ["the learned potential PET-MAD, with D3's dispersion, relaxed 32 placings, and has a work of separation of 0.90 J/m² for this one", "Sr₂ZnN₂ ends, before relaxing and in one cell of its face, in SrN, Zn at 2.0 Å", "CoS₂ ends, before relaxing and in one cell of its face, in S₂, Co₂ at 0.6 Å, S₂ at 1.2 Å, S₂ at 2.8 Å", "the potential has no spin, and was given Ni in place of Co", "in the search, magnetic CoS₂ kept its bulk's structure throughout"], "other_endings": [], "bonding": "shortest distance across 3.09 Å (S–Sr, the film's atom first); contacts within 1.17 times their covalent radii and 0.7 Å of both atoms' shortest: S–Sr 13.6 per nm² at 3.09–3.48 Å, Co–Sr 3.4 per nm² at 3.67 Å", "magnetism": ["bulk CoS₂ is ferromagnetic, with 1.0 µB on Co and 1.0 µB for each formula unit, which came lowest from 6 collinear starts in VASP's r²SCAN before it was relaxed, by 59 meV for each magnetic atom; longer and non-collinear orders weren't tried, and the real crystal's may differ", "in our DFT code's spheres, which differ from VASP's, its magnetic atoms nearest the interface have 1.1 µB on Co, against 1.0 µB on Co at the bare face; inside the slab they have 1.0 µB on Co", "with spins started as in the bulk, the joined cell has 10.5 µB, and its parts 10.0"], "moments_of_the_structures_atoms_bohr_magnetons": [-0.0, 0.0, -0.0, 0.0, -0.0, 0.0, -0.0, -0.0, -0.0, -0.0, -0.0, 0.0, 0.0, 0.0, 0.0, -0.0, 0.01, 0.0, 0.02, 0.0, -0.0, -0.0, -0.0, 0.0, -0.0, 0.0, -0.0, -0.0, -0.0, -0.0, -0.0, 0.0, 0.0, 0.0, -0.0, -0.0, 0.01, 0.0, 0.01, 0.0, -0.04, -0.04, 1.07, 1.07, -0.03, -0.03, 0.01, 0.01, 0.97, 0.97, -0.01, -0.01, -0.01, -0.01, 1.01, 1.01, 0.0, -0.0, -0.01, -0.02, 1.01, 1.07, 0.01, 0.01, -0.02, -0.02, 1.13, 1.12, -0.01, -0.01], "structure": {"cell_A": [[3.841, 3.841, 0.0], [-3.841, 3.841, 0.0], [0.0, 0.0, 51.84]], "symbols": "Sr N Zn N Sr Sr N Zn N Sr Sr N Zn N Sr Sr N Zn N Sr Sr N Zn N Sr Sr N Zn N Sr Sr N Zn N Sr Sr N Zn N Sr S S Co Co S S S S Co Co S S S S Co Co S S S S Co Co S S S S Co Co S S", "substrate_atoms": 40, "positions_from_the_learned_potential_A": [[-3.84, 3.84, 6.69], [-1.92, 5.76, 6.98], [-1.92, 5.76, 8.8], [1.92, 1.92, 10.63], [3.84, 3.84, 10.81], [1.92, 1.92, 13.15], [-0.0, 7.68, 13.35], [3.84, 3.84, 15.18], [3.84, 3.84, 17.0], [1.92, 1.92, 17.2], [3.84, 3.84, 19.55], [1.92, 1.92, 19.74], [1.92, 1.92, 21.57], [1.92, 1.92, 23.4], [3.84, 3.84, 23.59], [1.92, 1.92, 25.97], [0.0, 0.0, 26.09], [-3.83, 3.84, 27.92], [-3.82, 3.84, 29.7], [-1.91, 5.75, 30.29], [0.01, 3.84, 6.69], [-1.92, 1.92, 6.98], [-1.92, 1.92, 8.8], [1.92, 5.76, 10.63], [-0.0, 3.84, 10.81], [1.92, 5.76, 13.15], [-0.0, 3.84, 13.35], [-0.0, 3.84, 15.18], [-0.0, 3.84, 17.0], [1.92, 5.76, 17.2], [-0.0, 3.84, 19.55], [1.92, 5.76, 19.74], [1.92, 5.76, 21.57], [1.92, 5.76, 23.4], [-0.0, 3.84, 23.59], [1.92, 5.76, 25.96], [0.0, 3.84, 26.08], [0.0, 3.83, 27.9], [0.01, 3.83, 29.68], [-1.91, 1.92, 30.07], [1.7, 2.55, 45.15], [-2.98, 3.39, 45.15], [-0.22, 5.31, 44.53], [-0.22, 1.47, 44.53], [1.7, 4.23, 43.92], [-1.29, 3.39, 43.92], [0.63, 1.47, 42.35], [-0.22, 6.15, 42.35], [-2.14, 3.39, 41.74], [1.7, 3.39, 41.74], [-1.06, 1.47, 41.13], [-0.22, 4.47, 41.13], [1.7, 2.55, 39.56], [-2.98, 3.39, 39.56], [-0.22, 5.31, 38.95], [-0.22, 1.47, 38.95], [1.7, 4.23, 38.34], [-1.29, 3.39, 38.34], [0.63, 1.47, 36.77], [-0.22, 6.15, 36.77], [-2.14, 3.39, 36.16], [1.7, 3.39, 36.16], [-1.06, 1.47, 35.55], [-0.22, 4.47, 35.55], [1.7, 2.55, 33.98], [-2.98, 3.39, 33.98], [-0.22, 5.31, 33.37], [-0.22, 1.47, 33.37], [1.7, 4.23, 32.75], [-1.29, 3.39, 32.75]], "relaxed_positions_A": [[-3.84, 3.84, 6.69], [-1.92, 5.76, 6.98], [-1.92, 5.76, 8.8], [1.92, 1.92, 10.63], [3.84, 3.84, 10.81], [1.92, 1.92, 13.15], [0.0, 7.68, 13.35], [3.84, 3.84, 15.18], [3.84, 3.84, 17.0], [1.92, 1.92, 17.2], [3.84, 3.84, 19.55], [1.92, 1.92, 19.74], [1.92, 1.92, 21.57], [1.92, 1.92, 23.4], [3.84, 3.84, 23.59], [1.92, 1.92, 25.96], [0.0, 0.0, 26.1], [-3.83, 3.84, 27.93], [-3.82, 3.84, 29.73], [-1.91, 5.78, 30.25], [0.01, 3.84, 6.69], [-1.92, 1.92, 6.98], [-1.92, 1.92, 8.8], [1.92, 5.76, 10.63], [-0.0, 3.84, 10.81], [1.92, 5.76, 13.15], [0.0, 3.84, 13.35], [0.0, 3.84, 15.18], [0.0, 3.84, 17.0], [1.92, 5.76, 17.2], [0.0, 3.84, 19.55], [1.92, 5.76, 19.74], [1.92, 5.76, 21.57], [1.92, 5.76, 23.4], [0.0, 3.84, 23.59], [1.92, 5.76, 25.94], [0.0, 3.84, 26.07], [0.01, 3.84, 27.9], [0.01, 3.84, 29.69], [-1.91, 1.93, 30.06], [1.72, 2.56, 45.18], [-2.97, 3.4, 45.18], [-0.21, 5.32, 44.57], [-0.21, 1.48, 44.57], [1.72, 4.24, 43.96], [-1.28, 3.4, 43.96], [0.64, 1.48, 42.39], [-0.21, 6.16, 42.39], [-2.13, 3.4, 41.78], [1.72, 3.4, 41.78], [-1.05, 1.48, 41.17], [-0.21, 4.48, 41.17], [1.72, 2.56, 39.6], [-2.97, 3.4, 39.6], [-0.21, 5.32, 38.99], [-0.21, 1.48, 38.99], [1.72, 4.24, 38.38], [-1.28, 3.4, 38.38], [0.65, 1.47, 36.79], [-0.21, 6.17, 36.79], [-2.14, 3.38, 36.18], [1.7, 3.38, 36.18], [-1.08, 1.46, 35.6], [-0.22, 4.44, 35.6], [1.7, 2.49, 33.87], [-3.01, 3.38, 33.91], [-0.2, 5.26, 33.45], [-0.26, 1.46, 33.45], [1.73, 4.29, 32.77], [-1.26, 3.42, 32.72]], "largest_force_eV_per_A": 0.062}, "notes_on_the_results": {"warnings": ["Alone, the slab of Sr₂ZnN₂ has states deep in its gap, as a face that isn't fully reconstructed does. Its bare levels, the dipole and the work may therefore be far from a real surface's, and so may the line-up where the crystals hardly bond.", "The Fermi level has reached r²SCAN's own valence band, whose carriers hold it back, so the barriers are less sure. The edges are read just behind the relaxed atoms."]}, "run_times": ["structure search with the learned potential PET-MAD and D3 (70 atoms): 105 s on 16 vCPUs (AMD EPYC).", "r²SCAN+rVV10 potentials and edges of a bulk crystal in our DFT code (5 atoms): 4 s on 16 vCPUs (AMD EPYC).", "HSE06 band edges of a bulk crystal in our DFT code (5 atoms): 6 s on 16 vCPUs (AMD EPYC).", "r²SCAN+rVV10 relaxation of a slab in our DFT code, 3 runs (30 to 70 atoms): 45 to 608 s each on 16 vCPUs (AMD EPYC).", "r²SCAN+rVV10 single point of a slab in our DFT code, 3 runs (30 to 70 atoms): 34 to 627 s each on 16 vCPUs (AMD EPYC, Intel Xeon)."]}